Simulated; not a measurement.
{"material": "R3c BiFeO₃(11-20) on Pnma LaInO₃(100)", "family": "junctions of semiconductors and insulators", "design": {"substrate": "LaInO3", "film": "BiFeO3", "fit": 1}, "method": "One abrupt interface between two stoichiometric slabs in vacuum, at 0 K, with the film strained to the substrate. Indices are on the axes of each space group's standard setting. Each crystal was relaxed beforehand in r²SCAN+rVV10 in VASP. The learned potential PET-MAD ranked its faces and endings, and with D3 chose the arrangement, and but for magnetic metals and some other magnets set the film's thinning and inner displacements and each slab's far face, which DFT holds as they are. r²SCAN+rVV10 in our DFT code (PAW, 480 eV, dipole correction) relaxed up to 6 Å on each side of the interface, and the same atoms of each slab alone, for up to three pairs of endings. The values are those of the pair with the highest work of separation less the cost of its two cuts, which is the potential's less what the bare slabs gain in DFT. Band edges are those of the unstrained bulk crystals in HSE06, plus any spin–orbit shift from r²SCAN in VASP, lined up by the atoms' potentials in each slab's middle, and followed to the interface along any field there.", "check_against_measurements": {"summary": "The valence offsets were compared with published measurements on 103 pairs, whatever face was measured, and the conduction offsets on 40, many of them derived from measured gaps. They were 0.91 and 0.93 eV off (root mean square). Half of the valence offsets were within 0.38 eV, but 19 missed by over 1 eV, and the worst by 3.9 eV. Sorted afterwards, those with a face that is said to be made neutral by a partly filled plane, or with a warning of a field, did no better than predicting no change, and those with a gap of over 6 eV were about 1.2 eV off. The work and the dipole are unchecked. About a fifth of the library was added after this comparison: most of its magnets, ordered alloys and semimetals, every crystal of over 24 atoms, and those with Pr, Nd or a noble gas.", "properties": {"valence offset": {"bar": "missed, with a mean error in a change of 0.92 eV, against a bar of 0.35 and 1.76 for predicting no change", "least_change_taken_as_resolved": "0.95 eV"}, "conduction offset": {"bar": "missed, with a mean error in a change of 0.70 eV, against a bar of 0.35 and 1.42 for predicting no change", "least_change_taken_as_resolved": "0.95 eV"}}}, "known_limit": "Our DFT code often warns that a k-mesh, which is shifted off Γ, lacks the crystal's symmetry. For 107 bulk crystals with that warning, the HSE06 gaps were within 0.1 eV of VASP's. Its effect on the slabs is untested.", "warnings": ["HSE06 can miss a magnet's gap by over 1 eV. It makes those of iron(III)'s and chromium(III)'s oxides too wide, and those of manganese(II)'s compounds too narrow.", "Nothing tests how far the two crystals would react in time, or whether this interface could be grown. Other faces, endings or oxygen contents can give very different values."], "caution": "Some of these results are doubtful; see the notes after them.", "substrate": {"formula": "LaInO3", "space_group": "Pnma", "lattice_lengths_A": [5.941, 8.227, 5.723], "face": "(100)", "cells_in_the_ending": 1, "outer_planes_before_relaxing": "O₂, LaO at 0.9 Å, In₂O at 1.3 Å, La at 1.5 Å", "on_the_relaxed_bare_face": "each element's outermost atom lies at a depth of 0.0 Å for O, 0.7 Å for La and 0.9 Å for In", "hse06_gap_eV": 4.35, "r2scan_rvv10_gap_without_spin_orbit_coupling_eV": 3.51, "spin_orbit_coupling_included": true, "bare_ionisation_energy_eV": 6.87, "bare_electron_affinity_eV": 2.52}, "film": {"formula": "BiFeO3", "space_group": "R3c", "lattice_lengths_A": [5.558, 5.558, 13.717], "face": "(11-20)", "cells_in_the_ending": 1, "outer_planes_before_relaxing": "O, O at 0.4 Å, O at 1.1 Å, Bi₂Fe₂ at 1.5 Å (the cut goes through a plane of O₃, and leaves it partly filled, with O)", "on_the_relaxed_bare_face": "each element's outermost atom lies at a depth of 0.0 Å for O, 1.0 Å for Bi and 1.5 Å for Fe", "space_group_note": "The group is that without the spins. The cell was relaxed in a magnetic order of lower symmetry.", "note": "The lattice lengths are the unstrained crystal's, and the bare levels the strained film's.", "hse06_gap_eV": 3.38, "r2scan_rvv10_gap_without_spin_orbit_coupling_eV": 1.89, "spin_orbit_coupling_included": false, "bare_ionisation_energy_eV": 7.16, "bare_electron_affinity_eV": 3.78}, "fit": "1 cell of BiFeO₃(11-20) on 1 of LaInO₃(100), with [1-10-1] along [001], in 47.1 Å² and 140 atoms; the film is strained by +4.5% and +2.4% in the plane and −2.6% along its normal", "values": {"valence_offset_eV": 0.61, "conduction_offset_eV": -0.36, "work_of_separation_J_per_m2": 2.38, "shortest_distance_across_A": 1.93, "interface_dipole_eV": 0.91, "alignment": "straddling (type I), with the lower conduction edge in BiFeO₃ and the higher valence edge in BiFeO₃"}, "standard_errors": {}, "definitions": {"valence_offset_eV": "The film's valence edge less the substrate's.", "conduction_offset_eV": "The film's conduction edge less the substrate's.", "work_of_separation_J_per_m2": "The energy to part the interface into two relaxed slabs, with the film still strained.", "shortest_distance_across_A": "The shortest distance between an atom of the substrate and one of the film.", "interface_dipole_eV": "How far joining raises the film's levels against the substrate's, from where a common vacuum level puts them."}, "search": ["the learned potential PET-MAD, with D3's dispersion, relaxed 48 placings of 3 pairs of endings, and has a work of separation of 2.36 J/m² for this one", "LaInO₃ ends, before relaxing and in one cell of its face, in O₂, LaO at 0.9 Å, In₂O at 1.3 Å, La at 1.5 Å", "BiFeO₃ ends, before relaxing and in one cell of its face, in O, O at 0.4 Å, O at 1.1 Å, Bi₂Fe₂ at 1.5 Å (the cut goes through a plane of O₃, and leaves it partly filled, with O)", "the potential has no spin, and was given Ga in place of Fe"], "other_endings": ["in the same DFT with BiFeO₃ ending in O, O at 0.4 Å, O at 1.3 Å, Bi₂Fe₂ at 1.7 Å (the cut goes through a plane of O₂, and leaves it partly filled, with O), which ranks 0.08 J/m² behind: valence offset +0.65 eV, conduction offset −0.32 eV, dipole +1.07 eV and work of separation 2.37 J/m², with a bare ionisation energy of 7.29 eV for BiFeO₃ and Fe–O nearest across (its joined cell's furthest atom, of O, moved 1.08 Å; less sure, for a rearranged bare slab)", "in the same DFT with BiFeO₃ ending in O₂, O at 0.9 Å, Bi₂Fe₂ at 1.3 Å, O at 1.7 Å (the cut goes through a plane of O₃, and leaves it partly filled, with O₂), which ranks 0.11 J/m² behind: valence offset +0.44 eV, conduction offset −0.53 eV, dipole +0.17 eV and work of separation 2.23 J/m², with a bare ionisation energy of 6.59 eV for BiFeO₃ and Fe–O nearest across (its joined cell's furthest atom, of O, moved 2.62 Å; less sure, for a field in a slab, a rearranged joined cell and a rearranged bare slab)"], "bonding": "shortest distance across 1.93 Å (Fe–O, the film's atom first); contacts within 1.17 times their covalent radii and 0.7 Å of both atoms' shortest: Fe–O 4.2 per nm² at 1.93 Å, O–In 4.2 per nm² at 2.12–2.15 Å, Bi–O 2.1 per nm² at 2.46 Å, O–La 6.4 per nm² at 2.49–2.83 Å", "magnetism": ["bulk BiFeO₃ is antiferromagnetic, with 4.0 µB on Fe, which came lowest from 6 collinear starts in VASP's r²SCAN before it was relaxed, by 89 meV for each magnetic atom; longer and non-collinear orders weren't tried, and the real crystal's may differ", "in our DFT code's spheres, which differ from VASP's, its magnetic atoms nearest the interface have 3.7 to 3.8 µB on Fe, against 3.5 to 3.7 µB on Fe at the bare face; inside the slab they have 3.7 µB on Fe", "BiFeO₃'s cells are counted as magnetic ones, and its slab's moments needn't cancel", "BiFeO₃'s edges leave out spin–orbit coupling", "with spins started as in the bulk, the joined cell has 0.0 µB, and its parts 0.0"], "moments_of_the_structures_atoms_bohr_magnetons": [-0.0, -0.0, -0.0, 0.0, -0.0, -0.0, 0.0, 0.0, 0.0, 0.0, -0.0, -0.0, 0.0, -0.0, 0.0, 0.0, 0.0, 0.0, -0.0, -0.0, 0.0, -0.0, 0.0, -0.0, 0.0, 0.0, -0.0, -0.0, 0.0, -0.0, -0.0, -0.0, 0.0, -0.0, -0.0, 0.0, 0.0, 0.0, 0.0, -0.0, 0.0, -0.0, 0.0, 0.0, -0.0, 0.0, 0.0, 0.0, 0.0, -0.0, 0.0, -0.0, -0.0, 0.0, -0.0, 0.0, 0.0, 0.0, 0.0, -0.0, 0.0, -0.0, -0.0, 0.0, -0.0, 0.01, -0.0, 0.0, 0.15, -0.15, -0.19, 0.1, -0.08, 0.0, -0.0, 3.62, -3.5, 0.14, -0.01, 0.07, 0.03, -0.07, -0.12, -0.0, 0.0, 3.69, -3.68, 0.1, 0.04, 0.04, -0.08, -0.07, -0.09, -0.0, 0.0, 3.73, -3.72, 0.11, 0.08, 0.06, -0.05, -0.07, -0.1, -0.0, 0.0, 3.73, -3.72, 0.1, 0.08, 0.05, -0.06, -0.08, -0.11, -0.0, 0.0, 3.73, -3.74, 0.1, 0.08, 0.06, -0.05, -0.07, -0.1, -0.0, 0.0, 3.72, -3.71, 0.1, 0.07, 0.07, -0.08, -0.07, -0.08, -0.0, 0.0, 3.74, -3.75, 0.07, -0.05, 0.07], "structure": {"cell_A": [[5.723, 0.0, 0.0], [0.0, 8.227, 0.0], [0.0, 0.0, 53.76]], "symbols": "O O La O In In O La O O O O La O In In O La O O O O La O In In O La O O O O La O In In O La O O O O La O In In O La O O O O La O In In O La O O O O La O In In O La O O O O O Bi Bi Fe Fe O O O O O O Bi Bi Fe Fe O O O O O O Bi Bi Fe Fe O O O O O O Bi Bi Fe Fe O O O O O O Bi Bi Fe Fe O O O O O O Bi Bi Fe Fe O O O O O O Bi Bi Fe Fe O O O", "substrate_atoms": 70, "positions_from_the_learned_potential_A": [[3.78, 3.97, 7.4], [3.78, 0.14, 7.4], [3.01, 6.17, 8.06], [0.65, 2.06, 7.99], [5.64, 0.11, 8.34], [5.64, 4.0, 8.34], [5.31, 6.17, 8.43], [2.93, 2.06, 8.46], [1.69, 4.6, 9.4], [1.69, 7.74, 9.4], [4.66, 3.68, 10.19], [4.66, 0.43, 10.19], [0.12, 6.17, 10.88], [2.22, 2.06, 10.92], [2.84, 0.02, 11.22], [2.84, 4.09, 11.22], [3.46, 6.17, 11.39], [5.64, 2.06, 11.6], [1.12, 4.61, 12.42], [1.12, 7.73, 12.42], [3.98, 3.62, 13.04], [3.98, 0.5, 13.04], [2.77, 6.17, 13.9], [0.65, 2.06, 13.94], [0.0, 0.0, 14.22], [0.0, 4.11, 14.22], [5.07, 6.17, 14.49], [2.95, 2.06, 14.53], [1.74, 4.61, 15.39], [1.74, 7.73, 15.39], [4.6, 3.62, 16.01], [4.6, 0.5, 16.01], [0.09, 6.17, 16.87], [2.21, 2.06, 16.91], [2.86, 0.0, 17.19], [2.86, 4.11, 17.19], [3.52, 6.17, 17.46], [5.63, 2.06, 17.5], [1.12, 4.61, 18.36], [1.12, 7.73, 18.36], [3.98, 3.62, 18.98], [3.98, 0.5, 18.98], [2.77, 6.17, 19.84], [0.65, 2.06, 19.89], [0.0, 0.0, 20.16], [0.0, 4.11, 20.16], [5.07, 6.17, 20.43], [2.95, 2.06, 20.47], [1.74, 4.61, 21.33], [1.74, 7.73, 21.33], [4.59, 3.62, 21.9], [4.59, 0.49, 21.92], [0.09, 6.17, 22.83], [2.22, 2.05, 22.85], [2.87, 8.21, 23.12], [2.86, 4.13, 23.12], [3.53, 6.17, 23.45], [5.61, 2.07, 23.43], [1.14, 4.61, 24.3], [1.16, 7.71, 24.3], [4.01, 3.59, 24.81], [4.02, 0.51, 24.86], [2.79, 6.16, 25.91], [0.56, 2.06, 25.8], [0.04, 8.22, 26.03], [5.71, 4.14, 26.05], [5.17, 6.17, 26.3], [2.86, 2.06, 26.32], [1.78, 4.25, 27.22], [1.91, 8.07, 27.17], [3.57, 7.64, 46.36], [4.42, 4.23, 46.04], [3.1, 2.1, 45.29], [5.33, 2.47, 45.17], [4.94, 6.39, 45.41], [2.97, 3.99, 44.74], [2.99, 0.3, 44.89], [3.1, 5.82, 44.44], [4.68, 0.09, 43.97], [1.31, 3.61, 43.87], [4.4, 3.46, 43.48], [1.79, 8.19, 43.51], [0.24, 6.07, 42.65], [2.45, 6.38, 42.33], [2.42, 2.14, 42.23], [5.66, 8.17, 42.36], [0.02, 4.2, 42.35], [0.27, 1.82, 41.94], [1.76, 4.03, 41.24], [4.19, 7.78, 41.11], [1.33, 7.78, 40.89], [4.66, 4.07, 40.77], [3.09, 1.91, 40.02], [5.34, 2.29, 39.67], [5.34, 6.41, 39.64], [2.82, 4.14, 39.62], [2.82, 0.02, 39.69], [3.09, 6.03, 39.3], [4.66, 8.19, 38.54], [1.34, 3.67, 38.43], [4.2, 3.67, 38.18], [1.79, 8.19, 38.06], [0.23, 6.03, 37.31], [2.48, 6.41, 36.97], [2.48, 2.29, 36.94], [5.68, 0.02, 36.92], [5.68, 4.14, 36.98], [0.23, 1.92, 36.59], [1.79, 4.07, 35.84], [4.2, 7.78, 35.72], [1.33, 7.78, 35.47], [4.66, 4.07, 35.36], [3.09, 1.91, 34.6], [5.34, 2.29, 34.26], [5.34, 6.41, 34.23], [2.82, 4.14, 34.21], [2.82, 0.02, 34.28], [3.09, 6.03, 33.89], [4.66, 8.19, 33.13], [1.38, 3.7, 32.94], [4.2, 3.66, 32.82], [1.8, 8.17, 32.65], [0.26, 6.04, 31.87], [2.53, 6.41, 31.58], [2.48, 2.36, 31.45], [0.02, 0.0, 31.56], [5.66, 4.18, 31.63], [0.22, 1.89, 31.29], [1.69, 4.02, 30.25], [4.3, 7.74, 30.37], [1.39, 7.77, 30.08], [4.52, 4.02, 30.13], [3.09, 1.82, 29.09], [5.31, 2.26, 29.03], [5.39, 6.5, 28.83], [2.88, 4.3, 28.79], [2.84, 8.14, 28.85], [3.22, 6.15, 28.58], [4.67, 0.13, 27.86], [4.31, 3.62, 27.6]], "relaxed_positions_A": [[3.78, 3.97, 7.4], [3.78, 0.14, 7.4], [3.01, 6.17, 8.06], [0.65, 2.06, 7.99], [5.64, 0.11, 8.34], [5.64, 4.0, 8.34], [5.31, 6.17, 8.43], [2.93, 2.06, 8.46], [1.69, 4.6, 9.4], [1.69, 7.74, 9.4], [4.66, 3.68, 10.19], [4.66, 0.43, 10.19], [0.12, 6.17, 10.88], [2.22, 2.06, 10.92], [2.84, 0.02, 11.22], [2.84, 4.09, 11.22], [3.46, 6.17, 11.39], [5.64, 2.06, 11.6], [1.12, 4.61, 12.42], [1.12, 7.73, 12.42], [3.98, 3.62, 13.04], [3.98, 0.5, 13.04], [2.77, 6.17, 13.9], [0.65, 2.06, 13.94], [0.0, 0.0, 14.22], [0.0, 4.11, 14.22], [5.07, 6.17, 14.49], [2.95, 2.06, 14.53], [1.74, 4.61, 15.39], [1.74, 7.73, 15.39], [4.6, 3.62, 16.01], [4.6, 0.5, 16.01], [0.09, 6.17, 16.87], [2.21, 2.06, 16.91], [2.86, 0.0, 17.19], [2.86, 4.11, 17.19], [3.52, 6.17, 17.46], [5.63, 2.06, 17.5], [1.12, 4.61, 18.36], [1.12, 7.73, 18.36], [3.98, 3.62, 18.98], [3.98, 0.5, 18.98], [2.77, 6.17, 19.84], [0.65, 2.06, 19.89], [0.0, 0.0, 20.16], [0.0, 4.11, 20.16], [5.07, 6.17, 20.43], [2.95, 2.06, 20.47], [1.74, 4.61, 21.33], [1.74, 7.73, 21.33], [4.59, 3.63, 21.91], [4.6, 0.48, 21.93], [0.09, 6.17, 22.81], [2.23, 2.05, 22.88], [2.88, 8.2, 23.12], [2.87, 4.13, 23.11], [3.54, 6.17, 23.47], [5.62, 2.06, 23.4], [1.15, 4.62, 24.31], [1.16, 7.69, 24.3], [4.02, 3.61, 24.82], [4.02, 0.49, 24.87], [2.79, 6.14, 25.9], [0.57, 2.05, 25.78], [0.04, 8.22, 26.02], [5.72, 4.13, 26.04], [5.19, 6.17, 26.38], [2.88, 2.05, 26.29], [1.79, 4.24, 27.22], [1.91, 8.06, 27.15], [3.59, 7.66, 46.44], [4.44, 4.25, 46.11], [3.12, 2.12, 45.36], [5.35, 2.49, 45.24], [4.96, 6.41, 45.48], [2.99, 4.01, 44.81], [3.01, 0.32, 44.96], [3.13, 5.84, 44.52], [4.7, 0.11, 44.04], [1.34, 3.63, 43.94], [4.42, 3.48, 43.56], [1.82, 8.21, 43.58], [0.26, 6.09, 42.72], [2.47, 6.4, 42.4], [2.44, 2.16, 42.3], [5.68, 8.19, 42.44], [0.04, 4.22, 42.43], [0.3, 1.84, 42.01], [1.78, 4.05, 41.31], [4.22, 7.8, 41.18], [1.36, 7.8, 40.96], [4.68, 4.09, 40.84], [3.12, 1.93, 40.09], [5.36, 2.31, 39.75], [5.36, 6.43, 39.72], [2.84, 4.16, 39.7], [2.84, 0.04, 39.76], [3.11, 6.05, 39.37], [4.68, 8.21, 38.62], [1.36, 3.69, 38.5], [4.22, 3.69, 38.25], [1.82, 8.21, 38.14], [0.25, 6.05, 37.38], [2.5, 6.43, 37.04], [2.5, 2.31, 37.01], [5.7, 0.04, 36.99], [5.7, 4.16, 37.06], [0.25, 1.94, 36.67], [1.82, 4.09, 35.91], [4.22, 7.8, 35.79], [1.36, 7.8, 35.55], [4.68, 4.09, 35.43], [3.12, 1.93, 34.67], [5.36, 2.31, 34.33], [5.36, 6.43, 34.3], [2.84, 4.16, 34.28], [2.84, 0.04, 34.35], [3.11, 6.05, 33.96], [4.68, 8.21, 33.2], [1.4, 3.68, 33.04], [4.24, 3.65, 32.87], [1.84, 8.22, 32.69], [0.26, 6.06, 31.97], [2.52, 6.46, 31.62], [2.45, 2.38, 31.53], [-0.0, 0.0, 31.6], [5.66, 4.18, 31.63], [0.22, 1.91, 31.36], [1.64, 4.06, 30.34], [4.25, 7.75, 30.4], [1.37, 7.77, 30.1], [4.47, 4.05, 30.14], [3.06, 1.88, 29.1], [5.27, 2.25, 29.04], [5.35, 6.49, 28.81], [2.86, 4.25, 28.83], [2.79, 8.14, 28.86], [3.2, 6.13, 28.58], [4.71, 0.17, 27.88], [4.36, 3.58, 27.57]], "largest_force_eV_per_A": 0.056}, "notes_on_the_results": {"warnings": ["BiFeO₃'s bare levels, and so the dipole, are those of its partly filled plane, and may be far from a real surface's. So may the line-up, where the crystals hardly bond."]}, "run_times": ["structure search with the learned potential PET-MAD and D3 (140 atoms): 617 s on 16 vCPUs (AMD EPYC).", "r²SCAN+rVV10 potentials and edges of a bulk crystal in our DFT code, 2 runs (10 to 20 atoms): 13 to 40 s each on 16 vCPUs (AMD EPYC).", "HSE06 band edges of a bulk crystal in our DFT code (20 atoms): 16 s on 60 vCPUs (AMD EPYC).", "HSE06 band edges of a bulk crystal in our DFT code (10 atoms): 28 s on 16 vCPUs (AMD EPYC).", "r²SCAN+rVV10 relaxation of a slab in our DFT code, 7 runs (70 to 140 atoms): 98 to 2,214 s each on 16 vCPUs (AMD EPYC, Intel Xeon).", "r²SCAN+rVV10 single point of a slab in our DFT code, 3 runs (140 atoms): 193 to 484 s each on 60 vCPUs (AMD EPYC, Intel Xeon).", "r²SCAN+rVV10 single point of a slab in our DFT code, 4 runs (70 atoms): 58 to 253 s each on 16 vCPUs (Intel Xeon)."]}